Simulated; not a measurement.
{"series": "The cleavage of bcc Fe on (1 1 0), with guests on Fe sites, 1 in 4 cells", "what_changes": "the guest", "about": "These values are gathered from the members' own records, and the series may have further members that aren't given here. A pair of members is compared in the methods that have both. The methods disagree on it if two put it in opposite orders, each by more than any stated margin, and it's otherwise too close to tell if one is within that margin. Signs are counted likewise. A percentage is null where the mean size is within the margin. Agreement between methods doesn't show that they're right.", "quantities": [{"quantity": "the change in the relaxed work of separation, in eV for each guest", "methods_and_checks": ["The work of separation is the energy to part the crystal at a cut, per unit area, and so is the sum of the two new faces' energies. The rigid one moves the two sides apart with no atom relaxed, and the traction is its slope with the opening. The relaxed work's change for each guest is the guest's energy on the new face less that in the crystal, which is the segregation energy in Rice and Wang's theory of embrittlement. A negative one weakens the crystal. The number of guests is fixed, as in a fast fracture, and every cell is neutral. PBEsol relaxed a member in VASP 6.6.1 (a patched build), and any other functional is a single point on its structures, strained to its own lattice but for HSE06 and r²SCAN+rVV10. On the cases calculated so far, the main method missed its check against published measurements, most of them taken from abstracts or at second hand: against solutes' measured enthalpies of segregation to elements' surfaces, the sign was right in 63 of 69. The size was off by 85% (0.33 eV) at the median of 30, and typically 1.7 times the measured one, and the order was right in 87% of the pairs whose measurements differ by over 30%."], "members": [{"member": "Ni", "PBEsol": -0.59, "r2SCAN": -0.23, "RPBE": -0.38, "r2SCAN+rVV10": -0.25}, {"member": "Cu", "PBEsol": -0.69, "r2SCAN": -0.62, "RPBE": -0.67, "r2SCAN+rVV10": -0.64}, {"member": "Ge", "PBEsol": -1.34, "r2SCAN": -0.98, "RPBE": -1.12, "r2SCAN+rVV10": -0.98}, {"member": "Pd", "PBEsol": -1.08, "r2SCAN": -0.65, "RPBE": -0.8, "r2SCAN+rVV10": -0.66}, {"member": "Sn", "PBEsol": -2.54, "r2SCAN": -2.02, "RPBE": -2.13, "r2SCAN+rVV10": -2.02}, {"member": "Sb", "PBEsol": -2.58, "r2SCAN": -2.3, "RPBE": -2.29, "r2SCAN+rVV10": -2.28}], "agreement": {"margin": 0.03, "all methods": {"on_each_member's_sign": {"agree": 6, "disagree": 0}, "on_each_pair's_order": {"agree": 14, "disagree": 0, "too_close_to_tell": 1}}, "r2SCAN against PBEsol": {"on_each_member's_sign": {"agree": 6, "disagree": 0}, "on_each_pair's_order": {"agree": 14, "disagree": 0, "too_close_to_tell": 1}, "mean_difference": 0.337, "mean_absolute_difference_as_percent_of_the_mean_size": 22.9, "mean_absolute_difference_in_changes_between_members_as_percent_of_their_mean_size": 17.1}, "RPBE against PBEsol": {"on_each_member's_sign": {"agree": 6, "disagree": 0}, "on_each_pair's_order": {"agree": 15, "disagree": 0}, "mean_difference": 0.238, "mean_absolute_difference_as_percent_of_the_mean_size": 16.2, "mean_absolute_difference_in_changes_between_members_as_percent_of_their_mean_size": 14.3}, "r2SCAN+rVV10 against PBEsol": {"on_each_member's_sign": {"agree": 6, "disagree": 0}, "on_each_pair's_order": {"agree": 14, "disagree": 0, "too_close_to_tell": 1}, "mean_difference": 0.332, "mean_absolute_difference_as_percent_of_the_mean_size": 22.6, "mean_absolute_difference_in_changes_between_members_as_percent_of_their_mean_size": 17.3}}}, {"quantity": "the change in the peak of the rigid traction, in per cent", "methods_and_checks": ["The work of separation is the energy to part the crystal at a cut, per unit area, and so is the sum of the two new faces' energies. The rigid one moves the two sides apart with no atom relaxed, and the traction is its slope with the opening. The relaxed work's change for each guest is the guest's energy on the new face less that in the crystal, which is the segregation energy in Rice and Wang's theory of embrittlement. A negative one weakens the crystal. The number of guests is fixed, as in a fast fracture, and every cell is neutral. PBEsol relaxed a member in VASP 6.6.1 (a patched build), and any other functional is a single point on its structures, strained to its own lattice but for HSE06 and r²SCAN+rVV10. On the cases calculated so far, the main method missed its check against published measurements, most of them taken from abstracts or at second hand: against solutes' measured enthalpies of segregation to elements' surfaces, the sign was right in 63 of 69. The size was off by 85% (0.33 eV) at the median of 30, and typically 1.7 times the measured one, and the order was right in 87% of the pairs whose measurements differ by over 30%."], "members": [{"member": "Ni", "PBEsol": -7.7, "r2SCAN": -0.5, "RPBE": -3.6, "r2SCAN+rVV10": -0.5}, {"member": "Cu", "PBEsol": -9.5, "r2SCAN": -11.1, "RPBE": -11.4, "r2SCAN+rVV10": -10.7}, {"member": "Ge", "PBEsol": -13.2, "r2SCAN": -6.8, "RPBE": -10.5, "r2SCAN+rVV10": -6.7}, {"member": "Pd", "PBEsol": -12.9, "r2SCAN": -6.1, "RPBE": -9.9, "r2SCAN+rVV10": -5.7}, {"member": "Sn", "PBEsol": -17.6, "r2SCAN": -10.0, "RPBE": -14.5, "r2SCAN+rVV10": -9.7}, {"member": "Sb", "PBEsol": -19.9, "r2SCAN": -15.6, "RPBE": -19.6, "r2SCAN+rVV10": -15.0}], "agreement": {"margin": 1.0, "all methods": {"on_each_member's_sign": {"agree": 5, "disagree": 0, "too_close_to_tell": 1}, "on_each_pair's_order": {"agree": 11, "disagree": 3, "too_close_to_tell": 1}}, "r2SCAN against PBEsol": {"on_each_member's_sign": {"agree": 5, "disagree": 0, "too_close_to_tell": 1}, "on_each_pair's_order": {"agree": 11, "disagree": 3, "too_close_to_tell": 1}, "mean_difference": 5.12, "mean_absolute_difference_as_percent_of_the_mean_size": 42.0, "mean_absolute_difference_in_changes_between_members_as_percent_of_their_mean_size": 64.4}, "RPBE against PBEsol": {"on_each_member's_sign": {"agree": 6, "disagree": 0}, "on_each_pair's_order": {"agree": 12, "disagree": 1, "too_close_to_tell": 2}, "mean_difference": 1.88, "mean_absolute_difference_as_percent_of_the_mean_size": 18.7, "mean_absolute_difference_in_changes_between_members_as_percent_of_their_mean_size": 45.2}, "r2SCAN+rVV10 against PBEsol": {"on_each_member's_sign": {"agree": 5, "disagree": 0, "too_close_to_tell": 1}, "on_each_pair's_order": {"agree": 11, "disagree": 2, "too_close_to_tell": 2}, "mean_difference": 5.42, "mean_absolute_difference_as_percent_of_the_mean_size": 43.2, "mean_absolute_difference_in_changes_between_members_as_percent_of_their_mean_size": 62.0}}}]}